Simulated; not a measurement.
{"formula": "CsRh2O4", "space_group": "Pmmn", "property": "plasma frequency and Fermi velocity", "method": {"name": "r²SCAN", "program": "The DFT code and BoltzTraP2 26.3.1", "known_error": "In our tests on 28 metals, its plasma frequencies missed the measured ones by 13% in the median and were mostly too high, most of all in the magnets Fe and FeSn, at 1.7 and 2.6 times the measured."}, "notes": ["BoltzTraP2 interpolated the bands from 572 irreducible k-points. The sums over the Fermi surface are at 300 K, without spin–orbit coupling. The plasma frequency is Drude's, unscreened. All electrons are taken to have one mean free path λ, which isn't calculated. Correlations that make electrons heavier are left out."], "caution": "Some of these results are doubtful; see the notes after them.", "values": {"plasma_frequency_eV": 1.66, "rms_fermi_velocity_1e5_m_per_s": 1.82, "resistivity_times_mean_free_path_1e-16_ohm_m2": 37.1, "lowest_plasma_frequency_eV": 0.16, "highest_plasma_frequency_eV": 2.07, "resistivity_times_mean_free_path_along_best_axis_1e-16_ohm_m2": 24.9, "resistivity_times_mean_free_path_along_worst_axis_1e-16_ohm_m2": null}, "structure": {"origin_choice": 2, "cell": {"a": 6.163, "b": 13.705, "c": 5.339}, "sites": [["Cs", "2a", 0.25, 0.25, 0.1311], ["Cs", "2b", 0.25, 0.75, 0.4395], ["Rh", "4c", 0, 0, 0], ["Rh", "4e", 0.25, 0.0019, 0.5008], ["O", "4e", 0.25, 0.0709, 0.8328], ["O", "4e", 0.25, 0.5678, 0.1671], ["O", "8g", 0.0027, 0.5715, 0.666]], "relaxed_in": "r²SCAN", "starting_structure": "a guess, made by putting other elements into another crystal's structure, and relaxing or resizing it with learned potentials"}, "ground_state": {"method": "r²SCAN", "program": "dft", "energy_above_hull_meV_per_atom": 0, "magnetic_order": "none"}, "notes_on_the_results": {"notes": ["The plasma frequency is 2.07 eV along c, 2.00 along a and 0.16 along b, with a root mean square of 1.66. On their own k-mesh, these sums have 0.52 states per eV and atom at the Fermi level.", "The resistivity times λ is 24.9 × 10⁻¹⁶ Ω m² along a, 25.0 along c and 1500 along b, with a harmonic mean of 37.1. A product of over 999 isn't given as a value, since it is only rough, and the k-mesh's noise can make it far too low.", "A plasma frequency under 0.2 eV may be mostly the k-mesh's noise.", "The remaining notes are on the crystal's structure and ground state.", "The ground state's Fermi level lies about 0.3 eV below a gap of about 1.9 eV, with 4 holes between them for every 28 atoms."]}, "run_times": {"this_property": ["r²SCAN single point with band energies, 7 runs (28 atoms, 100 k-points): from 17 s (bands at 42 k-points) to 2.3 min (bands at 320 k-points) on 16 vCPUs (Intel Xeon), summing to 10 min.", "BoltzTraP2, band interpolation and Boltzmann transport, 4 runs (28 atoms, 12 bands): from 3 s (42 irreducible k-points) to 4 s (572 irreducible k-points) on 4 vCPUs (Intel Xeon), summing to 13 s.", "Together these used 2.7 vCPU-hours."]}}